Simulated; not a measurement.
{"series": "Wet etching by water, helped by NH₃, with 3 further water molecules: Si–NH₂, with NH₂ or NHSiH₃ on the centre", "what_changes": "the number of NHSiH₃ groups on the centre", "about": "These values are gathered from the members' own records, and the series may have further members that aren't given here. A pair of members is compared in the methods that have both. The methods disagree on it if two put it in opposite orders, each by more than any stated margin, and it's otherwise too close to tell if one is within that margin. Signs are counted likewise. A percentage is null where the mean size is within the margin. Agreement between methods doesn't show that they're right.", "quantities": [{"quantity": "the free-energy barrier at 25 °C, in kJ/mol, as the largest rise from the separate reactants, their complex or an intermediate", "methods_and_checks": ["Each cluster is a free molecule, whose name gives the bond that breaks after a dash, or as atoms 1 and 2 of its SMILES, and one step's rate isn't a film's etch rate. The functionals' values are def2-TZVPD single points by PySCF 2.15.1, in SMD water unless another continuum is named, on B3LYP-D4's structures, which a learned potential proposed, and with B3LYP-D4's vibrations. Any CCSD(T) is Psi4 1.11's DLPNO, with MP2's correction to the basis limit and ωB97M-V's solvation. The separate reactants are the cluster alone, and the etchant with its waters, each at 1 mol/L but for water, which is pure. Every method's barrier is along the path whose top is the lowest found by ωB97M-V, though it may start from a minimum beside that path, and every method's highest free energy is on that same path, which needn't be the lowest by the other methods. These calculations missed their check against measurements. ωB97M-V's barriers are 13 kJ/mol (17%) off on average for molecules in water, and order 49 of 53 clearly different pairs rightly, but its differences are about as far off as the measured ones are large. Against films' etch rates it's 27 kJ/mol (30%) off for Si, Ge and their compounds, and 44 (54%) too low for metals' oxides. It orders only 24 of 35 clear pairs of films rightly, and wrongly makes nitride faster than silica in dilute HF, and Ge slower than Si in H₂O₂.", "Water's own path also runs in such a bath, so a barrier above water's doesn't mean that this etchant slows the step."], "members": [{"member": "Si(NH₂)₃–NH₂", "note": "Associative.", "ωB97M-V": 70.6, "PBE0-D3(BJ)": 57.8, "r²SCAN-D4": 51.9, "LC-ωPBE-D3(BJ)": 66.9, "ωB97M-V in C-PCM": 77.3}, {"member": "Si(NHSiH₃)(NH₂)₂–NH₂", "note": "Associative.", "ωB97M-V": 68.9, "PBE0-D3(BJ)": 57.8, "r²SCAN-D4": 50.1, "LC-ωPBE-D3(BJ)": 65.1, "ωB97M-V in C-PCM": 78.6}, {"member": "Si(NHSiH₃)₂(NH₂)–NH₂", "note": "Associative.", "ωB97M-V": 72.3, "PBE0-D3(BJ)": 61.6, "r²SCAN-D4": 54.4, "LC-ωPBE-D3(BJ)": 67.0, "ωB97M-V in C-PCM": 79.5}, {"member": "Si(NHSiH₃)₃–NH₂", "note": "Associative.", "ωB97M-V": 68.4, "PBE0-D3(BJ)": 61.3, "r²SCAN-D4": 55.7, "LC-ωPBE-D3(BJ)": 62.9, "ωB97M-V in C-PCM": 81.4}], "agreement": {"margin": 4.0, "all methods": {"on_each_member's_sign": {"agree": 4, "disagree": 0}, "on_each_pair's_order": {"agree": 0, "disagree": 0, "too_close_to_tell": 6}}, "PBE0-D3(BJ) against ωB97M-V": {"on_each_member's_sign": {"agree": 4, "disagree": 0}, "on_each_pair's_order": {"agree": 0, "disagree": 0, "too_close_to_tell": 6}, "mean_difference": -10.4, "mean_absolute_difference_as_percent_of_the_mean_size": 14.9, "mean_absolute_difference_in_changes_between_members_as_percent_of_their_mean_size": null}, "r²SCAN-D4 against ωB97M-V": {"on_each_member's_sign": {"agree": 4, "disagree": 0}, "on_each_pair's_order": {"agree": 0, "disagree": 0, "too_close_to_tell": 6}, "mean_difference": -17.0, "mean_absolute_difference_as_percent_of_the_mean_size": 24.3, "mean_absolute_difference_in_changes_between_members_as_percent_of_their_mean_size": null}, "LC-ωPBE-D3(BJ) against ωB97M-V": {"on_each_member's_sign": {"agree": 4, "disagree": 0}, "on_each_pair's_order": {"agree": 0, "disagree": 0, "too_close_to_tell": 6}, "mean_difference": -4.58, "mean_absolute_difference_as_percent_of_the_mean_size": 6.5, "mean_absolute_difference_in_changes_between_members_as_percent_of_their_mean_size": null}, "ωB97M-V in C-PCM against ωB97M-V": {"on_each_member's_sign": {"agree": 4, "disagree": 0}, "on_each_pair's_order": {"agree": 0, "disagree": 0, "too_close_to_tell": 6}, "mean_difference": 9.15, "mean_absolute_difference_as_percent_of_the_mean_size": 13.1, "mean_absolute_difference_in_changes_between_members_as_percent_of_their_mean_size": null}}}, {"quantity": "the path's highest free energy above the separate reactants at 25 °C, in kJ/mol", "methods_and_checks": ["Each cluster is a free molecule, whose name gives the bond that breaks after a dash, or as atoms 1 and 2 of its SMILES, and one step's rate isn't a film's etch rate. The functionals' values are def2-TZVPD single points by PySCF 2.15.1, in SMD water unless another continuum is named, on B3LYP-D4's structures, which a learned potential proposed, and with B3LYP-D4's vibrations. Any CCSD(T) is Psi4 1.11's DLPNO, with MP2's correction to the basis limit and ωB97M-V's solvation. The separate reactants are the cluster alone, and the etchant with its waters, each at 1 mol/L but for water, which is pure. Every method's barrier is along the path whose top is the lowest found by ωB97M-V, though it may start from a minimum beside that path, and every method's highest free energy is on that same path, which needn't be the lowest by the other methods. These calculations missed their check against measurements. ωB97M-V's barriers are 13 kJ/mol (17%) off on average for molecules in water, and order 49 of 53 clearly different pairs rightly, but its differences are about as far off as the measured ones are large. Against films' etch rates it's 27 kJ/mol (30%) off for Si, Ge and their compounds, and 44 (54%) too low for metals' oxides. It orders only 24 of 35 clear pairs of films rightly, and wrongly makes nitride faster than silica in dilute HF, and Ge slower than Si in H₂O₂.", "Water's own path also runs in such a bath, so a barrier above water's doesn't mean that this etchant slows the step."], "members": [{"member": "Si(NH₂)₃–NH₂", "ωB97M-V": 70.6, "PBE0-D3(BJ)": 57.8, "r²SCAN-D4": 51.9, "LC-ωPBE-D3(BJ)": 66.9, "ωB97M-V in C-PCM": 77.3}, {"member": "Si(NHSiH₃)(NH₂)₂–NH₂", "ωB97M-V": 68.9, "PBE0-D3(BJ)": 57.8, "r²SCAN-D4": 50.1, "LC-ωPBE-D3(BJ)": 65.1, "ωB97M-V in C-PCM": 78.6}, {"member": "Si(NHSiH₃)₂(NH₂)–NH₂", "ωB97M-V": 72.3, "PBE0-D3(BJ)": 61.6, "r²SCAN-D4": 54.4, "LC-ωPBE-D3(BJ)": 67.0, "ωB97M-V in C-PCM": 79.5}, {"member": "Si(NHSiH₃)₃–NH₂", "ωB97M-V": 68.4, "PBE0-D3(BJ)": 61.3, "r²SCAN-D4": 55.7, "LC-ωPBE-D3(BJ)": 62.9, "ωB97M-V in C-PCM": 81.4}], "agreement": {"margin": 4.0, "all methods": {"on_each_member's_sign": {"agree": 4, "disagree": 0}, "on_each_pair's_order": {"agree": 0, "disagree": 0, "too_close_to_tell": 6}}, "PBE0-D3(BJ) against ωB97M-V": {"on_each_member's_sign": {"agree": 4, "disagree": 0}, "on_each_pair's_order": {"agree": 0, "disagree": 0, "too_close_to_tell": 6}, "mean_difference": -10.4, "mean_absolute_difference_as_percent_of_the_mean_size": 14.9, "mean_absolute_difference_in_changes_between_members_as_percent_of_their_mean_size": null}, "r²SCAN-D4 against ωB97M-V": {"on_each_member's_sign": {"agree": 4, "disagree": 0}, "on_each_pair's_order": {"agree": 0, "disagree": 0, "too_close_to_tell": 6}, "mean_difference": -17.0, "mean_absolute_difference_as_percent_of_the_mean_size": 24.3, "mean_absolute_difference_in_changes_between_members_as_percent_of_their_mean_size": null}, "LC-ωPBE-D3(BJ) against ωB97M-V": {"on_each_member's_sign": {"agree": 4, "disagree": 0}, "on_each_pair's_order": {"agree": 0, "disagree": 0, "too_close_to_tell": 6}, "mean_difference": -4.58, "mean_absolute_difference_as_percent_of_the_mean_size": 6.5, "mean_absolute_difference_in_changes_between_members_as_percent_of_their_mean_size": null}, "ωB97M-V in C-PCM against ωB97M-V": {"on_each_member's_sign": {"agree": 4, "disagree": 0}, "on_each_pair's_order": {"agree": 0, "disagree": 0, "too_close_to_tell": 6}, "mean_difference": 9.15, "mean_absolute_difference_as_percent_of_the_mean_size": 13.1, "mean_absolute_difference_in_changes_between_members_as_percent_of_their_mean_size": null}}}]}